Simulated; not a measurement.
{"formula": "La2GeMoO8", "space_group": "I-4", "property": "band gap", "method": {"name": "HSE06, without phonons or spin–orbit coupling, but for the values that name the coupling", "program": "dft", "known_error": "In our tests on 25 oxides of early transition metals to which it gave 2 to 4 eV, HSE06 missed the measured gap, mostly an edge of absorption, by 0.4 eV on average, and was usually too wide."}, "notes": ["Coordinates of k are in the reciprocal axes of the conventional cell."], "values": {"band_gap_eV": 3.92, "gap_type": "indirect", "valence_top_at": "zone-boundary point k = (0.5, 0, 0.5)", "conduction_bottom_at": "zone-boundary point k = (0.5, 0.5, 0)", "least_direct_gap_eV": 4.07, "least_direct_gap_at": "zone-boundary point k = (0.5, 0.5, 0)", "band_gap_with_spin_orbit_eV": 3.92}, "structure": {"cell": {"a": 5.292, "c": 11.701}, "sites": [["La", "2a", 0, 0, 0], ["La", "2c", 0, 0.5, 0.25], ["Ge", "2b", 0, 0, 0.5], ["Mo", "2d", 0, 0.5, 0.75], ["O", "8g", 0.14, 0.2511, 0.8292], ["O", "8g", 0.1505, 0.7625, 0.4162]], "relaxed_in": "r²SCAN", "starting_structure": "a guess, made by putting other elements into another crystal's structure, and relaxing or resizing it with learned potentials"}, "ground_state": {"method": "r²SCAN", "program": "dft", "energy_above_hull_meV_per_atom": 0, "band_gap_eV": 2.85, "magnetic_order": "none"}, "notes_on_the_results": {"notes": ["Spin–orbit coupling doesn't change the gap in r²SCAN on this structure, and so is taken not to change HSE06's."]}, "run_times": {"this_property": ["HSE06 single point with band energies (12 atoms, 75 k-points, bands at 7 k-points): 35 s on 16 vCPUs (AMD EPYC).", "r²SCAN+SOC single point with band energies (12 atoms, 75 k-points, with a search for the band edges over many further k-points): 30 s on 16 vCPUs (AMD EPYC).", "Together these used 17 vCPU-minutes.", "Of these, the runs added for a study of the band edges with spin–orbit coupling (methods run: r²SCAN+SOC) used 8.0 vCPU-minutes.", "A calculation may also rest on runs that weren't added for it."]}}